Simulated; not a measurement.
{"formula": "Zr5Al11", "space_group": "P4mm", "property": "Bader charges", "method": {"name": "r²SCAN, with Bader's analysis of the density", "program": "our DFT code", "known_error": "In our tests on over 100 crystals, our DFT code's and VASP's mean charges of an element differed by 0.01 e in the median, and by about 0.3 e at most, in perchlorates, where our DFT code's match a calculation with all the electrons."}, "notes": ["Sites are numbered by element in the order of the structure's list, and are given only where an element's atoms differ by 0.05 e or more.", "A Bader charge is not an oxidation state: in a salt it's usually smaller, and in an alloy it also counts how the atoms share the space.", "Our own script averages the atoms' charges, and gives any maximum of the density on a bond between two like atoms of a non-metal or metalloid to those atoms.", "Electrons between the atoms, as in an electride, count as an atom's unless the density has a maximum there."], "structure": {"cell": {"a": 4.07, "c": 17.134}, "sites": [["Zr", "1a", 0, 0, 0], ["Zr", "1a", 0, 0, 0.2371], ["Zr", "1a", 0, 0, 0.4791], ["Zr", "1b", 0.5, 0.5, 0.4977], ["Zr", "1b", 0.5, 0.5, 0.7379], ["Al", "1a", 0, 0, 0.7424], ["Al", "1b", 0.5, 0.5, 0.2393], ["Al", "1b", 0.5, 0.5, 0.9902], ["Al", "2c", 0.5, 0, 0.1167], ["Al", "2c", 0.5, 0, 0.3613], ["Al", "2c", 0.5, 0, 0.6169], ["Al", "2c", 0.5, 0, 0.8679]], "relaxed_in": "r²SCAN", "starting_structure": "a guess, made by putting other elements into another crystal's structure, and relaxing or resizing it with learned potentials"}, "values": {"mean_charges_e": {"Zr": 0.79, "Al": -0.36}, "charges_of_unlike_sites_e": {"Zr1": 0.83, "Zr2": 0.85, "Zr3": 0.67, "Zr4": 0.71, "Zr5": 0.86, "Al1": -0.27, "Al2": -0.36, "Al3": -0.24, "Al4": -0.33, "Al5": -0.44, "Al6": -0.5, "Al7": -0.26}, "mean_basin_volumes_Å3": {"Zr": 16.8, "Al": 18.2}}, "ground_state": {"method": "r²SCAN", "program": "our DFT code", "energy_above_hull_meV_per_atom": 81, "magnetic_order": "none"}, "run_times": {"this_property": ["Our DFT code, r²SCAN single point with Bader charges (16 atoms, 288 k-points): 44 s on 4 vCPUs (AMD EPYC)."]}}